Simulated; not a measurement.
{"property": "local vibrational modes of a defect", "host": "zinc-blende GaAs", "formula": "GaAs", "defect": "a vacancy of Ga paired with an interstitial H", "symbol": "v_Ga–H_i", "charge": "-2", "space_group_of_the_host": "F-43m", "series": ["Local modes of an interstitial H paired with another defect, in zinc-blende GaAs", "Local modes of v_Ga–H_i in zinc-blende GaAs, by charge", "Local modes of v_Ga–H_i(-2) across hosts"], "method": "Every value is calculated by DFT, and not measured, in the plane-wave PAW program VASP 6.6.1, and is in the meta-GGA r²SCAN unless it's under another method's name. The cell has 64 sites, on the lattice of r²SCAN in our DFT code, with a shifted 2×2×2 k-mesh, a cutoff of 500 eV and the PAW files As_GW, Ga_d_GW and H_GW. Its charge has a uniform background, and its forces no correction for that. Each run began with a rough one in PBEsol, from neutral atoms, whose mismatch in charge can set off a BRMIX warning there. The form and spin that it starts from were the lowest at this charge in HSE06, in a search of many sites, shapes and spins in our DFT code, on an earlier build, in which this charge is stable for some Fermi levels. That leaves out states whose carrier spreads into the host's bands. Such a search misses a lower form in about 4% of cases. r²SCAN relaxed that start, and moved the light atom (H#1) by ±0.02 Å along three axes. The other force constants began as the perfect supercell's in r²SCAN, with guessed springs for new bonds. Those that a local mode needs were then calculated, by further moves along it, until at least 95% of it lay along calculated moves. That analysis is by our own code. To compare methods, r²SCAN, the screened hybrid HSE06 and the GGAs PBEsol and RPBE were each set to relax the defect in a cell of 64 sites with one k-point, and to move it there along the highest of those modes, up to three (only the highest of a degenerate set), allowing for a small change in their shape. All keep that one lattice. Each method's own would change its values. A stretch's anharmonic levels solve Schrödinger's equation on r²SCAN's curve along that mode alone. That leaves out its coupling to bends, rotation and the neighbours' own motion, which matters most for H between two atoms or in a strong hydrogen bond. There is no dispersion term, spin–orbit coupling, temperature or zero-point expansion of the lattice.", "lab_check": "For modes of H, r²SCAN passed a check against 43 measured lines, mostly stretches, in Si, Ge, III–V and II–VI compounds and oxides. Taking the anharmonic fundamental where one is given, it was 3.3% off on average and 12% at worst, and its changes between defects in one host were 15% off, with the right sign in all 61 that were over 3%. Ten of those stretches have only a harmonic value, which was 5% too high on average. With the same anharmonic shifts, HSE06 was about 4% off (mostly too high), PBEsol 6% (mostly too low) and RPBE 3%. Over both H and heavier atoms, 45 isotope shifts were 4.6% off. Most of the measured lines were read in abstracts, reviews and tables, and no mode in a gap of the host's bands was among them.", "known_error": "No larger cell was tried in this host. In silicon, a cell of this size with this k-mesh mostly gave wavenumbers up to 3% lower than one of 216 sites, and another structure for H beside Pt or Ag. Harder PAW files at 950 eV changed 115 defects' modes by 0.5% on average and 7% at most. Moving every atom changed three defects' by at most 0.2%. A mode near a band's edge can count as local in one cell and not in another, and one can be missed if it's weakly localised, above all in a gap, or if it lies mostly on a displaced neighbour. Under 1,000 cm⁻¹ HSE06's values, which come from its forces, are now and then rough. ", "definitions": "A local mode here lies outside the perfect crystal's phonon bands (over 1% above their top, or in a gap and 2.5% clear of them), and has at least 30% of its kinetic energy on the light atoms and their neighbours. The defect's other atoms may have modes of their own, which are given apart, and only where they were calculated and lie over 2% above the bands. The point group is that of the atoms within about 3 Å of the defect, to 0.05 Å. Modes that it makes degenerate are given as one, at their mean, since the cell's shape and its k-points can split them, and can lower the point group too. Wavenumbers are harmonic unless they're called anharmonic, and are for each element's commonest isotope. Whether a mode shows in infrared absorption or Raman scattering isn't calculated. A light atom's force constants and own wavenumbers are with every other atom held, along its three principal axes, and aren't lines of a spectrum. Its quartiles are those of the wavenumbers among which its kinetic energy along that axis is shared once all atoms move. Inside the host's bands these are rough, since they rest mostly on the perfect crystal's force constants, and are no sharp lines. A small v is a vacancy.", "structure_in_r²SCAN": {"shape": "One H lies between the sites, with 1 As at 1.51 Å. A 4-fold site of Ga is empty, 1.13 Å from the H.", "point_group": "C3v", "atoms_Å": {"H#1": "0.000 0.000 0.000", "As#2": "0.874 0.869 0.874"}, "largest_force_left_eV/Å": 0.01}, "electrons_in_r²SCAN": {"net_spin_μB": 0, "least_gap_within_one_spin_at_the_k_point_eV": 1.42, "energies_of_other_net_spins_above_it_unrelaxed_with_64_sites_and_one_k_point_eV": {"2 μB": 1.46}}, "top_of_the_host's_phonon_bands_in_r²SCAN": "285 cm⁻¹, from the force constants of a perfect cell of 216 sites. Those lack the long-range field of the longest longitudinal optical waves, which may lie higher, or in a gap. Without that field a gap among the optical bands can also close, and a mode in it then isn't listed.", "local_modes": [{"r²SCAN_wavenumber_cm⁻¹": 2166, "degeneracy": 1, "lies": "659% above the host's phonon bands", "motion": "It mainly stretches As#2–H#1.", "shares_of_its_kinetic_energy": {"H#1": 0.99}, "moves_for_a_longest_of_1": {"H#1": "-0.58 -0.58 -0.58"}, "changes_of_bonds_with_those_moves": {"H#1–As#2": 1.01}, "direction_of_H#1's_move": "0° from a ⟨111⟩ direction", "isotopes_in_r²SCAN": [{"change": "D in place of H at H#1", "wavenumber_cm⁻¹": 1542, "shift_cm⁻¹": -624.0, "ratio_of_H's_to_D's": 1.405}], "anharmonic_in_r²SCAN": {"fundamental_cm⁻¹": 2049, "change_from_the_harmonic_%": -5.4, "first_overtone_cm⁻¹": 3975, "fundamental_with_D_cm⁻¹": 1483, "ratio_of_H's_to_D's": 1.382, "change_in_As#2–H#1_in_Å_and_energy_in_eV": ["-0.318 1.553", "-0.159 0.290", "0.000 0.000", "0.159 0.164", "0.318 0.499", "0.478 0.853", "0.637 1.147"]}, "by_method_with_64_sites_and_one_k_point_cm⁻¹": {"r²SCAN": 2176, "HSE06": 2171, "PBEsol": 1993, "RPBE": 2071}, "methods'_range_as_%_of_their_mean": 8.7}, {"r²SCAN_wavenumber_cm⁻¹": 529, "degeneracy": 2, "split_in_this_cell_into_cm⁻¹": [531, 527], "lies": "86% above the host's phonon bands", "motion": "H#1 moves across its bond to As#2: a bend, or wag.", "shares_of_its_kinetic_energy": {"H#1": 0.96, "As#2": 0.02}, "isotopes_in_r²SCAN": [{"change": "D in place of H at H#1", "wavenumber_cm⁻¹": 383, "shift_cm⁻¹": -146.2, "ratio_of_H's_to_D's": 1.382}], "by_method_with_64_sites_and_one_k_point_cm⁻¹": {"r²SCAN": 537, "HSE06": 556, "PBEsol": 510, "RPBE": 514}, "methods'_range_as_%_of_their_mean": 8.7}], "light_atoms_in_r²SCAN": [{"atom": "H#1", "neighbours_Å": {"As#2": 1.511}, "principal_axes": [{"axis": "-0.58 -0.58 -0.58", "force_constant_eV/Å²": 17.2, "own_wavenumber_cm⁻¹": 2152, "quartiles_cm⁻¹": [2170, 2170, 2170]}, {"axis": "-0.16 -0.62 0.77", "force_constant_eV/Å²": 1.01, "own_wavenumber_cm⁻¹": 523, "quartiles_cm⁻¹": [530, 530, 530]}, {"axis": "-0.80 0.54 0.26", "force_constant_eV/Å²": 1.0, "own_wavenumber_cm⁻¹": 519, "quartiles_cm⁻¹": [530, 530, 530]}], "harmonic_zero_point_energy_saved_by_D_meV": 57}], "bonds_by_method_with_64_sites_and_one_k_point_Å": {"H#1–As#2": {"r²SCAN": 1.51, "HSE06": 1.512, "PBEsol": 1.541, "RPBE": 1.528}}, "host_crystal": {"primitive_cell_Å": ["2.8340 -2.8341 0.0000", "-2.8340 0.0000 -2.8340", "2.8340 2.8341 0.0000"], "supercell_matrices": {"64 sites": [[2, 4, 2], [2, 0, 2], [2, 0, -2]]}}, "run_times": ["r²SCAN relaxation, force constants and local modes, in VASP, in the small cell, on a 2×2×2 k-mesh (64 atoms): 4,194 s on 32 vCPUs (Intel Xeon).", "r²SCAN relaxation and displacements, in VASP, in the small cell (64 atoms): 731 s on 16 vCPUs (Intel Xeon).", "HSE06 relaxation and displacements, in VASP, in the small cell (64 atoms): 1,643 s on 32 vCPUs (Intel Xeon).", "PBEsol relaxation and displacements, in VASP, in the small cell (64 atoms): 309 s on 16 vCPUs (Intel Xeon).", "RPBE relaxation and displacements, in VASP, in the small cell (64 atoms): 428 s on 16 vCPUs (Intel Xeon).", "r²SCAN single point at another spin, in VASP, in the small cell (64 atoms): 117 s on 32 vCPUs (Intel Xeon)."]}